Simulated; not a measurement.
{"formula": "Ti(AsO4)F", "space_group": "C2/c", "property": "band gap", "method": {"name": "HSE06, without phonons or spin–orbit coupling, but for the values that name the coupling", "program": "dft"}, "notes": ["Coordinates of k are in the reciprocal axes of the conventional cell."], "values": {"band_gap_eV": 4.56, "gap_type": "indirect", "valence_top_at": "Γ", "conduction_bottom_at": "zone-boundary point k = (0, 1, 0)", "least_direct_gap_eV": 4.76, "least_direct_gap_at": "Γ", "band_gap_with_spin_orbit_eV": 4.56}, "structure": {"cell": {"a": 7.58, "b": 7.289, "c": 7.474, "beta": 119.65}, "sites": [["Ti", "4c", 0.25, 0.25, 0], ["As", "4e", 0, 0.1342, 0.25], ["O", "8f", 0.1156, 0.2702, 0.1589], ["O", "8f", 0.1716, -0.0007, 0.9412], ["F", "4e", 0, 0.6797, 0.25]], "relaxed_in": "r²SCAN", "starting_structure": "a guess, made by putting other elements into another crystal's structure, and relaxing or resizing it with learned potentials"}, "ground_state": {"method": "r²SCAN", "program": "dft", "energy_above_hull_meV_per_atom": 0, "band_gap_eV": 3.26, "magnetic_order": "none"}, "notes_on_the_results": {"notes": ["Spin–orbit coupling doesn't change the gap in r²SCAN on this structure, and so is taken not to change HSE06's."], "on_the_method": {"known_error": "In our tests on 35 oxides of early transition metals to which it gave over 4 eV, HSE06's gap was always wider than the measured one, mostly an edge of absorption, by 1.0 eV on average."}}, "run_times": {"this_property": ["HSE06 single point with band energies (14 atoms, 32 k-points, bands at 2 k-points): 14 s on 16 vCPUs (AMD EPYC).", "r²SCAN+SOC single point with band energies (14 atoms, 63 k-points, with a search for the band edges over many further k-points): 15 s on 16 vCPUs (AMD EPYC).", "Together these used 7.7 vCPU-minutes.", "Of these, the runs added for a study of the band edges with spin–orbit coupling (methods run: r²SCAN+SOC) used 4.0 vCPU-minutes.", "A calculation may also rest on runs that weren't added for it."]}}